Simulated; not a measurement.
{"formula": "SnTa2Te4", "space_group": "P2_1/c", "property": "orbital make-up of the electronic states", "method": {"name": "r²SCAN+rVV10, with Löwdin's projections of the states", "program": "our DFT code", "known_error": "In our tests on 61 crystals, our DFT code and VASP agreed within 0.05 eV on a centre and 1 point on a share nine times in ten, but another choice of orbitals often changes a share by 10 to 60% of itself, and typically moves a centre by 0.1 eV, or by 0.3 for an early metal's d and 0.7 for a metal's p."}, "notes": ["Our DFT code projects the states on free atoms' orbitals, made orthogonal by Löwdin's method, and our own script averages over energy, so counts and shares are approximate.", "A shell's centre is the mean energy of the middle 80% of its filled states, over all its element's atoms, and its marks are the means around their 10% and 90% points. Its count includes its share of the bonds, so a formally empty shell has one too.", "Energies are from the Fermi level, and states are counted down to −17 eV. A shell may have gaps between its marks, so its centre is a mean and needn't be a level. Weight in a distant band can pull a mark far out, and the centre too.", "Densities of states are of both spins, and are converged to about 5%, except beside narrow peaks and in dips. Those at the Fermi level are averaged over about 0.1 eV, so beside a steep edge they take in its tail.", "The rest of the states lies in shells that aren't named, such as most elements' outer s, or in no orbital, as between the atoms. Most metals' empty p shells aren't projected on, so their neighbours' counts and shares take in part of that weight.", "These states are calculated without spin–orbit coupling, which would split Sn 5p, Ta 5d and Te 5p."], "caution": "The crystal's structure or ground state is in some doubt; see the notes after the results.", "structure": {"cell": {"a": 6.733, "b": 8.1, "c": 15.174, "beta": 108.85}, "sites": [["Sn", "4e", 0.2503, 0.1255, 0.251], ["Ta", "4e", 0.1422, 0.0277, 0.7497], ["Ta", "4e", 0.358, 0.7214, 0.75], ["Te", "4e", 0.0467, 0.2487, 0.8821], ["Te", "4e", 0.1439, 0.752, 0.8815], ["Te", "4e", 0.3557, -0.0012, 0.6179], ["Te", "4e", 0.4518, 0.4983, 0.6189]], "relaxed_in": "r²SCAN+rVV10", "starting_structure": "a guess, made by putting other elements into another crystal's structure, and relaxing or resizing it with learned potentials"}, "values": {"filled_shells": {"Sn 5s": {"electrons_per_atom": 1.4, "centre_eV": -8.35, "lower_mark_eV": -12.7, "upper_mark_eV": -3.1}, "Sn 5p": {"electrons_per_atom": 2.6, "centre_eV": null, "lower_mark_eV": null, "upper_mark_eV": -1.9}, "Ta 5d": {"electrons_per_atom": 4.2, "centre_eV": -2.93, "lower_mark_eV": null, "upper_mark_eV": -1.0}, "Te 5s": {"electrons_per_atom": 1.8, "centre_eV": -11.84, "lower_mark_eV": -13.1, "upper_mark_eV": -6.8}, "Te 5p": {"electrons_per_atom": 4.2, "centre_eV": -3.56, "lower_mark_eV": -6.0, "upper_mark_eV": -1.8}}, "states_at_the_fermi_level_per_eV_per_atom": 0.031, "mean_states_per_eV_per_atom_in_ranges_from_the_fermi_level": {"−1.5 to 0 eV": 0.25, "−0.3 to 0 eV": 0.044, "0 to 0.3 eV": 0.11, "0 to 1.5 eV": 0.52}, "shares_at_the_fermi_level_percent": {"Ta 5d": 61, "Te 5p": 24, "Sn 5p": 8, "Te 5s": 2, "Sn 5s": 2, "the rest": 4}, "states_at_the_fermi_level_per_eV_per_atom_of_its_element": {"Sn 5s": 0.004, "Sn 5p": 0.016, "Ta 5d": 0.065, "Te 5s": 0.001, "Te 5p": 0.013}}, "ground_state": {"method": "r²SCAN+rVV10", "program": "our DFT code", "energy_above_hull_meV_per_atom": 0, "magnetic_order": "none"}, "notes_on_the_results": {"notes": ["Part of Sn 5p lies far down, among the s bands, which pull its lower mark down to −11.7 eV, and can pull its centre too, which comes out at −4.81 eV, so neither is given as a value.", "Part of Ta 5d lies far down, among the s bands, which pull its lower mark down to −7.5 eV, so that isn't given as a value.", "Within 1.5 eV of the Fermi level the density of states, per eV and atom and averaged over about 0.1 eV, is highest (1.23) at +1.35 eV. Within 1.5 eV of the Fermi level it is lowest (0.022) at −0.05 eV.", "The remaining notes are on the crystal's structure and ground state.", "The ground state's bands, in r²SCAN+rVV10, touch or overlap only slightly, and that functional can close a real gap."]}, "run_times": {"this_property": ["Our DFT code, r²SCAN+rVV10 single point with density of states (28 atoms, 90 k-points, 400-point k-mesh for the density of states): 4.5 min on 16 vCPUs (AMD EPYC)."]}}